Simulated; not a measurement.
{"series": "Wet etching by HF₂⁻, with 1 further water molecule: Si(GeH₃)–GeH₃, with H or OH on the centre", "what_changes": "the number of OH groups on the centre", "about": "These values are gathered from the members' own records, and the series may have further members that aren't given here. A pair of members is compared in the methods that have both. The methods disagree on it if two put it in opposite orders, each by more than any stated margin, and it's otherwise too close to tell if one is within that margin. Signs are counted likewise. A percentage is null where the mean size is within the margin. Agreement between methods doesn't show that they're right.", "quantities": [{"quantity": "the free-energy barrier at 25 °C, in kJ/mol, as the largest rise from the separate reactants, their complex or an intermediate", "methods_and_checks": ["Each cluster is a free molecule, whose name gives the bond that breaks after a dash, or as atoms 1 and 2 of its SMILES, and one step's rate isn't a film's etch rate. The functionals' values are def2-TZVPD single points by PySCF 2.15.1, in SMD water unless another continuum is named, on B3LYP-D4's structures, which a learned potential proposed, and with B3LYP-D4's vibrations. Any CCSD(T) is Psi4 1.11's DLPNO, with MP2's correction to the basis limit and ωB97M-V's solvation. The separate reactants are the cluster alone, and the etchant with its waters, each at 1 mol/L but for water, which is pure. Every method's barrier is along the path whose top is the lowest found by ωB97M-V, though it may start from a minimum beside that path, and every method's highest free energy is on that same path, which needn't be the lowest by the other methods. These calculations missed their check against measurements. ωB97M-V's barriers are 13 kJ/mol (17%) off on average for molecules in water, and order 49 of 53 clearly different pairs rightly, but its differences are about as far off as the measured ones are large. Against films' etch rates it's 27 kJ/mol (30%) off for Si, Ge and their compounds, and 44 (54%) too low for metals' oxides. It orders only 24 of 35 clear pairs of films rightly, and wrongly makes nitride faster than silica in dilute HF, and Ge slower than Si in H₂O₂.", "The continuum alone hydrates a small ion too weakly, so with few waters the separate reactants lie too high, by tens of kJ/mol where there are none, and the levels above them are too low. The barrier can still be much higher, with so little water to carry a proton or hydrate the group that leaves."], "members": [{"member": "SiH₂(GeH₃)–GeH₃", "note": "Associative. Its record lists a doubt.", "ωB97M-V": 96.7, "PBE0-D3(BJ)": 101.7, "r²SCAN-D4": 87.1, "LC-ωPBE-D3(BJ)": 111.0, "CCSD(T)": 106.2, "ωB97M-V in C-PCM": 95.6}, {"member": "Si(GeH₃)(OH)₂–GeH₃", "note": "Associative.", "ωB97M-V": 45.2, "PBE0-D3(BJ)": 51.6, "r²SCAN-D4": 44.2, "LC-ωPBE-D3(BJ)": 64.2, "ωB97M-V in C-PCM": 43.6}], "agreement": {"margin": 4.0, "all methods": {"on_each_member's_sign": {"agree": 2, "disagree": 0}, "on_each_pair's_order": {"agree": 1, "disagree": 0}}, "PBE0-D3(BJ) against ωB97M-V": {"on_each_member's_sign": {"agree": 2, "disagree": 0}, "on_each_pair's_order": {"agree": 1, "disagree": 0}, "mean_difference": 5.7, "mean_absolute_difference_as_percent_of_the_mean_size": 8.0, "mean_absolute_difference_in_changes_between_members_as_percent_of_their_mean_size": 2.7}, "r²SCAN-D4 against ωB97M-V": {"on_each_member's_sign": {"agree": 2, "disagree": 0}, "on_each_pair's_order": {"agree": 1, "disagree": 0}, "mean_difference": -5.3, "mean_absolute_difference_as_percent_of_the_mean_size": 7.5, "mean_absolute_difference_in_changes_between_members_as_percent_of_their_mean_size": 16.7}, "LC-ωPBE-D3(BJ) against ωB97M-V": {"on_each_member's_sign": {"agree": 2, "disagree": 0}, "on_each_pair's_order": {"agree": 1, "disagree": 0}, "mean_difference": 16.6, "mean_absolute_difference_as_percent_of_the_mean_size": 23.5, "mean_absolute_difference_in_changes_between_members_as_percent_of_their_mean_size": 9.1}, "ωB97M-V in C-PCM against ωB97M-V": {"on_each_member's_sign": {"agree": 2, "disagree": 0}, "on_each_pair's_order": {"agree": 1, "disagree": 0}, "mean_difference": -1.35, "mean_absolute_difference_as_percent_of_the_mean_size": 1.9, "mean_absolute_difference_in_changes_between_members_as_percent_of_their_mean_size": 1.0}}}, {"quantity": "the path's highest free energy above the separate reactants at 25 °C, in kJ/mol", "methods_and_checks": ["Each cluster is a free molecule, whose name gives the bond that breaks after a dash, or as atoms 1 and 2 of its SMILES, and one step's rate isn't a film's etch rate. The functionals' values are def2-TZVPD single points by PySCF 2.15.1, in SMD water unless another continuum is named, on B3LYP-D4's structures, which a learned potential proposed, and with B3LYP-D4's vibrations. Any CCSD(T) is Psi4 1.11's DLPNO, with MP2's correction to the basis limit and ωB97M-V's solvation. The separate reactants are the cluster alone, and the etchant with its waters, each at 1 mol/L but for water, which is pure. Every method's barrier is along the path whose top is the lowest found by ωB97M-V, though it may start from a minimum beside that path, and every method's highest free energy is on that same path, which needn't be the lowest by the other methods. These calculations missed their check against measurements. ωB97M-V's barriers are 13 kJ/mol (17%) off on average for molecules in water, and order 49 of 53 clearly different pairs rightly, but its differences are about as far off as the measured ones are large. Against films' etch rates it's 27 kJ/mol (30%) off for Si, Ge and their compounds, and 44 (54%) too low for metals' oxides. It orders only 24 of 35 clear pairs of films rightly, and wrongly makes nitride faster than silica in dilute HF, and Ge slower than Si in H₂O₂.", "The continuum alone hydrates a small ion too weakly, so with few waters the separate reactants lie too high, by tens of kJ/mol where there are none, and the levels above them are too low. The barrier can still be much higher, with so little water to carry a proton or hydrate the group that leaves."], "members": [{"member": "SiH₂(GeH₃)–GeH₃", "ωB97M-V": 96.7, "PBE0-D3(BJ)": 101.7, "r²SCAN-D4": 87.1, "LC-ωPBE-D3(BJ)": 111.0, "CCSD(T)": 106.2, "ωB97M-V in C-PCM": 95.6}, {"member": "Si(GeH₃)(OH)₂–GeH₃", "ωB97M-V": 45.2, "PBE0-D3(BJ)": 51.6, "r²SCAN-D4": 43.6, "LC-ωPBE-D3(BJ)": 64.2, "ωB97M-V in C-PCM": 43.6}], "agreement": {"margin": 4.0, "all methods": {"on_each_member's_sign": {"agree": 2, "disagree": 0}, "on_each_pair's_order": {"agree": 1, "disagree": 0}}, "PBE0-D3(BJ) against ωB97M-V": {"on_each_member's_sign": {"agree": 2, "disagree": 0}, "on_each_pair's_order": {"agree": 1, "disagree": 0}, "mean_difference": 5.7, "mean_absolute_difference_as_percent_of_the_mean_size": 8.0, "mean_absolute_difference_in_changes_between_members_as_percent_of_their_mean_size": 2.7}, "r²SCAN-D4 against ωB97M-V": {"on_each_member's_sign": {"agree": 2, "disagree": 0}, "on_each_pair's_order": {"agree": 1, "disagree": 0}, "mean_difference": -5.6, "mean_absolute_difference_as_percent_of_the_mean_size": 7.9, "mean_absolute_difference_in_changes_between_members_as_percent_of_their_mean_size": 15.5}, "LC-ωPBE-D3(BJ) against ωB97M-V": {"on_each_member's_sign": {"agree": 2, "disagree": 0}, "on_each_pair's_order": {"agree": 1, "disagree": 0}, "mean_difference": 16.6, "mean_absolute_difference_as_percent_of_the_mean_size": 23.5, "mean_absolute_difference_in_changes_between_members_as_percent_of_their_mean_size": 9.1}, "ωB97M-V in C-PCM against ωB97M-V": {"on_each_member's_sign": {"agree": 2, "disagree": 0}, "on_each_pair's_order": {"agree": 1, "disagree": 0}, "mean_difference": -1.35, "mean_absolute_difference_as_percent_of_the_mean_size": 1.9, "mean_absolute_difference_in_changes_between_members_as_percent_of_their_mean_size": 1.0}}}]}